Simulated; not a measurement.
{"material": "P-43m Cu₃TaS₄(100) on Fm-3m LuN(100)", "family": "junctions of semiconductors and insulators", "design": {"substrate": "LuN", "film": "Cu3TaS4", "fit": 1}, "method": "One abrupt interface between two stoichiometric slabs in vacuum, at 0 K, with the film strained to the substrate. Indices are on the axes of each space group's standard setting. Each crystal was relaxed beforehand in r²SCAN+rVV10 in VASP. The learned potential PET-MAD ranked its faces and endings, and with D3 chose the arrangement, and but for magnetic metals and some other magnets set the film's thinning and inner displacements and each slab's far face, which DFT holds as they are. r²SCAN+rVV10 in our DFT code (PAW, 480 eV, dipole correction) relaxed up to 6 Å on each side of the interface, and the same atoms of each slab alone, for up to three pairs of endings. The values are those of the pair with the highest work of separation less the cost of its two cuts, which is the potential's less what the bare slabs gain in DFT. That pair's bare film is then compared, by its shape, with a table, made once beforehand, of the substrates that this library's calculations relaxed for the same cut of its face. Here the most like of them lies clearly above the lowest in a cell that tiles this one, of those with no more paired anions. So the film is also started from that lowest slab, strained to fit, and relaxed and run in the same way as the search's. It ends 0.26 J/m² lower, so the work of separation, the film's bare levels and the dipole are that film's. The field that carries the film's band edges to the interface in the joined cell is still fitted with the search's own film. Band edges are those of the unstrained bulk crystals in HSE06, plus any spin–orbit shift, lined up by the atoms' potentials in each slab's middle, and followed to the interface along any field there. The spin–orbit shifts of LuN and Cu₃TaS₄ are from r²SCAN in VASP.", "check_against_measurements": {"summary": "The valence offsets were compared with published measurements on 103 pairs, whatever face was measured, and the conduction offsets on 40, many of them derived from measured gaps. They were 0.91 and 0.93 eV off (root mean square). Half of the valence offsets were within 0.38 eV, but 19 missed by over 1 eV, and the worst by 3.9 eV. Sorted afterwards, those with a face that is said to be made neutral by a partly filled plane, or with a warning of a field, did no better than predicting no change, and those with a gap of over 6 eV were about 1.2 eV off. The work and the dipole are unchecked. About a fifth of the library was added after this comparison: most of its magnets, ordered alloys and semimetals, every crystal of over 24 atoms, and those with Pr, Nd or a noble gas.", "properties": {"valence offset": {"bar": "missed, with a mean error in a change of 0.92 eV, against a bar of 0.35 and 1.76 for predicting no change", "least_change_taken_as_resolved": "0.95 eV"}, "conduction offset": {"bar": "missed, with a mean error in a change of 0.70 eV, against a bar of 0.35 and 1.42 for predicting no change", "least_change_taken_as_resolved": "0.95 eV"}}}, "known_limit": "Where our DFT code holds a lanthanide's 4f shell in the core, it uses pslibrary's PAW files with an added f projector. That projector was set by agreement with VASP, so a repeat in VASP isn't wholly independent. Our DFT code often warns that a k-mesh, which is shifted off Γ, lacks the crystal's symmetry. For 107 bulk crystals with that warning, the HSE06 gaps were within 0.1 eV of VASP's. Its effect on the slabs is untested.", "warnings": ["The 4f electrons of Lu are held in the core, as for a trivalent atom, by pslibrary's PAW files with an added f projector that was set by agreement with VASP.", "Nothing tests how far the two crystals would react in time, or whether this interface could be grown. Other faces, endings or oxygen contents can give very different values."], "caution": "Some of these results are doubtful; see the notes after them.", "substrate": {"formula": "LuN", "space_group": "Fm-3m", "lattice_lengths_A": [4.716, 4.716, 4.716], "face": "(100)", "cells_in_the_ending": 1, "outer_planes_before_relaxing": "LuN, LuN at 2.4 Å", "on_the_relaxed_bare_face": "each element's outermost atom lies at a depth of 0.0 Å for Lu and 0.0 Å for N", "hse06_gap_eV": 1.06, "r2scan_rvv10_gap_without_spin_orbit_coupling_eV": 0.58, "spin_orbit_coupling_included": true, "bare_ionisation_energy_eV": 3.95, "bare_electron_affinity_eV": 2.89}, "film": {"formula": "Cu3TaS4", "space_group": "P-43m", "lattice_lengths_A": [5.448, 5.448, 5.448], "face": "(100)", "cells_in_the_ending": 2, "outer_planes_before_relaxing": "Cu, S₄ at 1.4 Å, Cu₄Ta₂ at 2.7 Å", "on_the_relaxed_bare_face": "each element's outermost atom lies at a depth of 0.0 Å for S, 1.3 Å for Ta and 1.3 Å for Cu", "note": "The lattice lengths are the unstrained crystal's, and the bare levels the strained film's.", "hse06_gap_eV": 2.85, "r2scan_rvv10_gap_without_spin_orbit_coupling_eV": 2.06, "spin_orbit_coupling_included": true, "bare_ionisation_energy_eV": 6.76, "bare_electron_affinity_eV": 3.91}, "fit": "2 cells of Cu₃TaS₄(100) on 5 of LuN(100), with [011] along [01-3], in 55.6 Å² and 164 atoms; the film is strained by −3.2% and −3.2% in the plane and +1.5% along its normal", "values": {"valence_offset_eV": -1.32, "conduction_offset_eV": 0.47, "work_of_separation_J_per_m2": 0.95, "shortest_distance_across_A": 1.86, "interface_dipole_eV": 1.49, "alignment": "straddling (type I), with the lower conduction edge in LuN and the higher valence edge in LuN"}, "standard_errors": {}, "definitions": {"valence_offset_eV": "The film's valence edge less the substrate's.", "conduction_offset_eV": "The film's conduction edge less the substrate's.", "work_of_separation_J_per_m2": "The energy to part the interface into two relaxed slabs, with the film still strained.", "shortest_distance_across_A": "The shortest distance between an atom of the substrate and one of the film.", "interface_dipole_eV": "How far joining raises the film's levels against the substrate's, from where a common vacuum level puts them."}, "search": ["the learned potential PET-MAD, with D3's dispersion, relaxed 32 placings, and has a work of separation of 1.49 J/m² for this one, against its own bare slabs", "LuN ends, before relaxing and in one cell of its face, in LuN, LuN at 2.4 Å", "Cu₃TaS₄(100) is made neutral by a partly filled outer plane, and ends, before relaxing and in 2 cells of its face, in Cu, S₄ at 1.4 Å, Cu₄Ta₂ at 2.7 Å"], "other_endings": [], "bonding": "shortest distance across 1.86 Å (Cu–N, the film's atom first); contacts within 1.17 times their covalent radii and 0.7 Å of both atoms' shortest: Cu–N 1.8 per nm² at 1.86 Å, S–Lu 5.4 per nm² at 3.15–3.41 Å", "structure": {"cell_A": [[3.335, 6.669, 0.0], [-6.669, 3.335, 0.0], [0.0, 0.0, 57.6]], "symbols": "Lu N Lu N Lu N Lu N Lu N Lu N Lu N Lu N Lu N Lu N Lu N Lu N Lu N Lu N Lu N Lu N Lu N Lu N Lu N Lu N Lu N Lu N Lu N Lu N Lu N Lu N Lu N Lu N Lu N Lu N Lu N Lu N Lu N Lu N Lu N Lu N Lu N Lu N Lu N Lu N Lu N Lu N Lu N Lu N Lu N Lu N Lu N Lu N Lu N Lu N Cu S S S S Cu Cu Ta Cu Cu Ta S S S S Cu Cu S S S S Cu Cu Ta Cu Cu Ta S S S S Cu Cu S S S S Cu Cu Ta Cu Cu Ta S S S S Cu Cu S S S S Cu Cu Ta Cu Cu Ta S S S S Cu", "substrate_atoms": 100, "positions_from_the_learned_potential_A": [[-1.67, 5.0, 6.6], [0.0, 6.67, 6.6], [-3.33, 3.33, 8.9], [-1.67, 5.0, 8.88], [-1.67, 5.0, 11.24], [-0.0, 3.33, 11.24], [-3.33, 3.33, 13.6], [-1.67, 5.0, 13.6], [-1.67, 5.0, 15.96], [-3.33, 3.33, 15.96], [-3.33, 3.33, 18.31], [-1.67, 5.0, 18.31], [-1.67, 5.0, 20.67], [-3.33, 3.33, 20.67], [-3.33, 3.33, 23.03], [-1.67, 5.0, 23.03], [-1.68, 5.0, 25.39], [-3.33, 3.34, 25.39], [-3.38, 3.39, 27.7], [-1.68, 5.02, 27.65], [-1.67, 8.34, 6.6], [-3.33, 3.34, 6.6], [-3.33, 6.67, 8.9], [-1.67, 8.34, 8.88], [-1.67, 8.34, 11.24], [-0.0, 6.67, 11.24], [-3.33, 6.67, 13.6], [-1.67, 8.34, 13.6], [-1.67, 8.34, 15.96], [-3.33, 6.67, 15.96], [-3.33, 6.67, 18.31], [-1.67, 8.34, 18.31], [-1.67, 8.34, 20.67], [-3.33, 6.67, 20.67], [-3.33, 6.67, 23.03], [-1.67, 8.34, 23.03], [-1.67, 8.32, 25.37], [-3.33, 6.67, 25.39], [-3.34, 6.67, 27.83], [-1.63, 8.35, 27.6], [-5.0, 5.0, 6.6], [-3.33, 6.67, 6.6], [-3.33, 10.0, 8.9], [-5.0, 5.0, 8.88], [-5.0, 5.0, 11.24], [-3.33, 3.33, 11.24], [0.0, 0.0, 13.6], [-5.0, 5.0, 13.6], [-5.0, 5.0, 15.96], [0.0, 0.0, 15.96], [0.0, 0.0, 18.31], [-5.0, 5.0, 18.31], [-5.0, 5.0, 20.67], [0.0, 0.0, 20.67], [0.0, 0.0, 23.03], [-5.0, 5.0, 23.03], [-5.0, 5.02, 25.38], [3.33, 6.67, 25.39], [-3.29, 9.94, 27.68], [-5.04, 5.0, 27.61], [1.67, 5.0, 6.6], [-6.67, 3.34, 6.6], [0.0, 3.33, 8.9], [1.67, 5.0, 8.88], [1.67, 5.0, 11.24], [-3.33, 6.67, 11.24], [-0.0, 3.33, 13.6], [1.67, 5.0, 13.6], [1.67, 5.0, 15.96], [-0.0, 3.33, 15.96], [-0.0, 3.33, 18.31], [1.67, 5.0, 18.31], [1.67, 5.0, 20.67], [-0.0, 3.33, 20.67], [-0.0, 3.33, 23.03], [1.67, 5.0, 23.03], [1.67, 4.99, 25.39], [-0.01, 3.34, 25.39], [0.03, 3.36, 27.73], [1.67, 4.98, 27.64], [-1.67, 1.67, 6.6], [0.0, 3.34, 6.6], [0.0, 6.67, 8.9], [-1.67, 1.67, 8.88], [-1.67, 1.67, 11.24], [3.33, 6.67, 11.24], [-0.0, 6.67, 13.6], [-1.67, 1.67, 13.6], [-1.67, 1.67, 15.96], [-0.0, 6.67, 15.96], [-0.0, 6.67, 18.31], [-1.67, 1.67, 18.31], [-1.67, 1.67, 20.67], [-0.0, 6.67, 20.67], [-0.0, 6.67, 23.03], [-1.67, 1.67, 23.03], [-1.67, 1.67, 25.38], [0.0, 6.67, 25.38], [-0.03, 6.63, 27.71], [-1.67, 1.67, 27.6], [-3.35, 6.5, 51.0], [-1.66, 5.68, 49.85], [1.64, 4.02, 49.85], [0.03, 0.66, 49.89], [-3.38, 2.37, 49.89], [-2.59, 4.0, 48.5], [-0.87, 7.43, 48.49], [-3.34, 6.52, 48.44], [2.56, 5.7, 48.51], [0.85, 2.28, 48.5], [-1.67, 1.52, 48.64], [-2.52, 8.19, 47.09], [-4.18, 4.85, 47.1], [-0.86, 3.16, 47.22], [0.84, 6.54, 47.22], [-3.35, 6.52, 45.73], [-1.68, 1.52, 45.8], [-1.68, 5.71, 44.38], [1.66, 4.01, 44.38], [-0.01, 0.7, 44.38], [-3.34, 2.34, 44.38], [-2.51, 4.03, 43.03], [-0.84, 7.36, 42.99], [-3.34, 6.53, 43.01], [2.49, 5.69, 43.03], [0.83, 2.36, 42.99], [-1.67, 1.53, 43.01], [-2.52, 8.2, 41.64], [-4.16, 4.86, 41.64], [-0.86, 3.2, 41.64], [0.84, 6.53, 41.64], [-3.34, 6.53, 40.25], [-1.68, 1.53, 40.25], [-1.68, 5.71, 38.86], [1.66, 4.01, 38.85], [-0.01, 0.7, 38.86], [-3.34, 2.34, 38.85], [-2.51, 4.03, 37.5], [-0.84, 7.36, 37.47], [-3.34, 6.53, 37.48], [2.49, 5.69, 37.5], [0.83, 2.36, 37.47], [-1.67, 1.53, 37.48], [-2.52, 8.2, 36.12], [-4.16, 4.86, 36.11], [-0.86, 3.2, 36.12], [0.84, 6.53, 36.11], [-3.34, 6.54, 34.7], [-1.67, 1.53, 34.76], [-1.63, 5.88, 33.28], [1.63, 3.87, 33.28], [-0.07, 0.55, 33.38], [-3.28, 2.48, 33.38], [-2.32, 4.1, 32.05], [-0.95, 7.68, 31.95], [-3.34, 6.53, 31.88], [2.3, 5.63, 31.99], [0.95, 2.04, 31.99], [-1.66, 1.54, 32.06], [-2.68, 8.27, 30.53], [-4.01, 4.75, 30.58], [-0.67, 3.17, 30.7], [0.69, 6.63, 30.64], [-1.68, 1.61, 29.47]], "relaxed_positions_A": [[-1.67, 5.0, 6.6], [0.0, 6.67, 6.6], [-3.33, 3.33, 8.9], [-1.67, 5.0, 8.88], [-1.67, 5.0, 11.24], [0.0, 3.33, 11.24], [-3.33, 3.33, 13.6], [-1.67, 5.0, 13.6], [-1.67, 5.0, 15.96], [-3.33, 3.33, 15.96], [-3.33, 3.33, 18.31], [-1.67, 5.0, 18.31], [-1.67, 5.0, 20.67], [-3.33, 3.33, 20.67], [-3.33, 3.33, 23.03], [-1.67, 5.0, 23.03], [-1.67, 5.0, 25.38], [-3.33, 3.34, 25.4], [-3.38, 3.39, 27.68], [-1.67, 5.01, 27.65], [-1.67, 8.34, 6.6], [-3.33, 3.34, 6.6], [-3.33, 6.67, 8.9], [-1.67, 8.34, 8.88], [-1.67, 8.34, 11.24], [0.0, 6.67, 11.24], [-3.33, 6.67, 13.6], [-1.67, 8.34, 13.6], [-1.67, 8.34, 15.96], [-3.33, 6.67, 15.96], [-3.33, 6.67, 18.31], [-1.67, 8.34, 18.31], [-1.67, 8.34, 20.67], [-3.33, 6.67, 20.67], [-3.33, 6.67, 23.03], [-1.67, 8.34, 23.03], [-1.66, 8.32, 25.37], [-3.33, 6.67, 25.4], [-3.33, 6.67, 27.73], [-1.65, 8.34, 27.62], [-5.0, 5.0, 6.6], [-3.33, 6.67, 6.6], [-3.33, 10.0, 8.9], [-5.0, 5.0, 8.88], [-5.0, 5.0, 11.24], [-3.33, 3.33, 11.24], [0.0, 0.0, 13.6], [-5.0, 5.0, 13.6], [-5.0, 5.0, 15.96], [0.0, 0.0, 15.96], [0.0, 0.0, 18.31], [-5.0, 5.0, 18.31], [-5.0, 5.0, 20.67], [0.0, 0.0, 20.67], [0.0, 0.0, 23.03], [-5.0, 5.0, 23.03], [-5.0, 5.01, 25.37], [3.33, 6.67, 25.4], [-3.29, 9.95, 27.67], [-5.02, 5.0, 27.62], [1.67, 5.0, 6.6], [-6.67, 3.34, 6.6], [0.0, 3.33, 8.9], [1.67, 5.0, 8.88], [1.67, 5.0, 11.24], [-3.33, 6.67, 11.24], [0.0, 3.33, 13.6], [1.67, 5.0, 13.6], [1.67, 5.0, 15.96], [0.0, 3.33, 15.96], [0.0, 3.33, 18.31], [1.67, 5.0, 18.31], [1.67, 5.0, 20.67], [0.0, 3.33, 20.67], [0.0, 3.33, 23.03], [1.67, 5.0, 23.03], [1.67, 5.0, 25.38], [-0.01, 3.33, 25.4], [0.03, 3.36, 27.7], [1.67, 4.98, 27.64], [-1.67, 1.67, 6.6], [0.0, 3.34, 6.6], [0.0, 6.67, 8.9], [-1.67, 1.67, 8.88], [-1.67, 1.67, 11.24], [3.33, 6.67, 11.24], [0.0, 6.67, 13.6], [-1.67, 1.67, 13.6], [-1.67, 1.67, 15.96], [0.0, 6.67, 15.96], [0.0, 6.67, 18.31], [-1.67, 1.67, 18.31], [-1.67, 1.67, 20.67], [0.0, 6.67, 20.67], [0.0, 6.67, 23.03], [-1.67, 1.67, 23.03], [-1.67, 1.67, 25.38], [0.01, 6.67, 25.39], [-0.03, 6.64, 27.69], [-1.67, 1.66, 27.66], [-3.34, 6.51, 51.14], [-1.64, 5.69, 49.99], [1.65, 4.04, 49.99], [0.04, 0.68, 50.04], [-3.37, 2.39, 50.03], [-2.57, 4.01, 48.65], [-0.86, 7.45, 48.63], [-3.33, 6.54, 48.59], [2.57, 5.72, 48.65], [0.87, 2.3, 48.64], [-1.66, 1.54, 48.78], [-2.5, 8.21, 47.24], [-4.16, 4.87, 47.24], [-0.84, 3.18, 47.36], [0.85, 6.56, 47.36], [-3.34, 6.54, 45.87], [-1.67, 1.54, 45.95], [-1.66, 5.72, 44.53], [1.67, 4.03, 44.52], [0.0, 0.72, 44.53], [-3.33, 2.36, 44.52], [-2.5, 4.04, 43.18], [-0.83, 7.38, 43.14], [-3.33, 6.55, 43.15], [2.5, 5.71, 43.18], [0.84, 2.37, 43.14], [-1.66, 1.54, 43.15], [-2.51, 8.22, 41.79], [-4.15, 4.88, 41.79], [-0.84, 3.22, 41.79], [0.85, 6.55, 41.79], [-3.33, 6.55, 40.39], [-1.66, 1.55, 40.39], [-1.66, 5.72, 39.0], [1.67, 4.03, 39.0], [0.0, 0.72, 39.0], [-3.33, 2.36, 39.0], [-2.5, 4.04, 37.65], [-0.83, 7.38, 37.61], [-3.33, 6.55, 37.63], [2.5, 5.71, 37.65], [0.84, 2.37, 37.61], [-1.66, 1.54, 37.63], [-2.51, 8.22, 36.26], [-4.15, 4.88, 36.26], [-0.84, 3.22, 36.26], [0.85, 6.55, 36.26], [-3.33, 6.55, 34.83], [-1.66, 1.54, 34.9], [-1.61, 5.9, 33.43], [1.62, 3.88, 33.42], [-0.07, 0.56, 33.52], [-3.26, 2.53, 33.53], [-2.28, 4.13, 32.16], [-0.95, 7.72, 32.1], [-3.33, 6.55, 32.01], [2.28, 5.65, 32.11], [0.97, 2.04, 32.13], [-1.66, 1.56, 32.18], [-2.67, 8.32, 30.71], [-3.99, 4.77, 30.73], [-0.66, 3.15, 30.82], [0.69, 6.68, 30.76], [-1.67, 1.63, 29.52]], "largest_force_eV_per_A": 0.078}, "notes_on_the_results": {"warnings": ["In the slab of Cu₃TaS₄, the elements' potentials have shifted from the bulk's by amounts that differ by 0.36 eV, and their mean places its edges.", "Cu₃TaS₄'s bare levels, and so the dipole, are those of its partly filled plane, and may be far from a real surface's. So may the line-up, where the crystals hardly bond.", "Alone, the slab of Cu₃TaS₄ has rearranged, moving an atom of Cu by 3.8 Å. Its bare levels are that slab's, and the work is measured against it.", "The joined cell is the search's own, and wasn't started again from the lower bare film, so it may not be the lowest. A lower one would have a higher work, and could have another line-up and dipole.", "The comparison with measurements had each search's own bare slabs and joined cell, so it doesn't test a work that is found this way."]}, "run_times": ["structure search with the learned potential PET-MAD and D3 (164 atoms): 189 s on 16 vCPUs (AMD EPYC).", "r²SCAN+rVV10 potentials and edges of a bulk crystal in our DFT code (2 atoms): 7 s on 16 vCPUs (AMD EPYC).", "HSE06 band edges of a bulk crystal in our DFT code (2 atoms): 9 s on 16 vCPUs (AMD EPYC).", "r²SCAN+rVV10 potentials and edges of a bulk crystal in our DFT code (8 atoms): 9 s on 16 vCPUs (AMD EPYC).", "HSE06 band edges of a bulk crystal in our DFT code (8 atoms): 15 s on 16 vCPUs (AMD EPYC).", "r²SCAN+rVV10 relaxation of a slab in our DFT code, 2 runs (100 to 164 atoms): 217 to 2,902 s each on 16 vCPUs (Intel Xeon).", "r²SCAN+rVV10 single point of a slab in our DFT code, 2 runs (100 to 164 atoms): 422 to 4,504 s each on 16 vCPUs (Intel Xeon).", "r²SCAN+rVV10 relaxation of a slab in our DFT code (64 atoms): 45 s on 16 vCPUs (Intel Xeon).", "r²SCAN+rVV10 single point of a slab in our DFT code (64 atoms): 79 s on 16 vCPUs (Intel Xeon).", "r²SCAN+rVV10 relaxation of the film that starts from the table's slab in our DFT code (64 atoms): 98 s on 16 vCPUs (Intel Xeon).", "r²SCAN+rVV10 single point of the film that starts from the table's slab in our DFT code (64 atoms): 42 s on 16 vCPUs (Intel Xeon).", "HSE06 band edges of LuN, at listed points and over the zone, in our DFT code (2 atoms): 8 s on 16 vCPUs (AMD EPYC).", "HSE06 band edges of Cu₃TaS₄, at listed points and over the zone, in our DFT code (8 atoms): 20 s on 16 vCPUs (AMD EPYC)."]}